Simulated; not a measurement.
{"series": "Thermal ALD from Co(tmeda)Cl2 and Si2Cl6 and then H2", "what_changes": "the film or its face", "about": "These values are gathered from the members' own records, and the series may have further members that aren't given here. A pair of members is compared in the methods that have both. The methods disagree on it if two put it in opposite orders, each by more than any stated margin, and it's otherwise too close to tell if one is within that margin. Signs are counted likewise. A percentage is null where the mean size is within the margin. Agreement between methods doesn't show that they're right.", "quantities": [{"quantity": "the lowest temperature at which the precursor by itself goes on depositing its metal, or a carbide, nitride, oxide or phosphide of it, in K", "methods_and_checks": ["Our own mean-field simulations of thermal ALD on one face of the film, every 25 °C from 50 to 650 °C, with rate constants from plane-wave DFT: rev-vdW-DF2's structures and vibrations, and each functional's single points. Doses are 10 Pa of the precursor for 2 s and 100 Pa of each co-reactant for 10 s. optB88-vdW is close kin to rev-vdW-DF2, and RPBE has no dispersion, which can give a molecule a false barrier to landing. The model has only the film's own surface and buries free carbon only where a quantity says so, so it can miss the decomposition that ends a real window. It assumes that by-products never return, so that an uphill cycle can run, that a dose of Si or B limits itself, and that just one layer of a compound film can react in a cycle, and mixes freely. It also assumes that H and a co-reactant's own species don't crowd the precursor's, though in DFT's layers they do. Many windows rest on that, so a note gives rev-vdW-DF2's value with shared crowding where it differs. Each cycle has its own list of steps, whose choice can change a carbon-bearing precursor's growth hundreds of times, and decide whether there is any. A full layer can jam, since a step's products need their whole size in it, which can give a false lack of growth. Growth counts as the film's where it's near its composition, the precursor doesn't go on depositing with its residues, and no one foreign solid stays favoured, with over one atom a nm² of its foreign elements on the face, through all the doses (in unlimited growth, the precursor's) of the last cycle, or of most of the last ones where they swing. One usually is after some dose, so a real film may be impure. Growth doesn't count as self-limited where a longer dose of the precursor, or of a co-reactant with Al or Zn, was found to raise the deposit steeply, to several layers. All four functionals put every checked deposition from a halide, a carbonyl or RuO4 too far uphill, by about half of its enthalpy's mean size, so a lack of growth, or etching, may be false even where they agree. This model missed our pass mark against published processes (70% of each outcome right, and temperatures within 50 K, better than guessing their median and 75% in order). So did an earlier version, whose cases guided its changes. It ran at its own doses, on flat faces, and is fitted to no case, but wasn't built blind to any. Growth counted, self-limited or not, at any temperature that the paper tried, unless one foreign solid stayed favoured. The figures are rev-vdW-DF2's. Its new cases are too few for a pass. Of 6 processes that grew the metal, it grew it in 3, but all of those are just old cases with one more dose. In 6 that grew an oxide or a nitride, it grew no metal, but nothing else either. For 7 precursors, its temperatures of decomposition were a mean 219 K from the published ones (42% of the absolute temperature; +162 K with its sign), or 120 K (23%; +40 K) if their carbon can become graphite, against 85 K for guessing their median. Many of the published ones are only upper bounds, and one is disputed. On the old cases, which are no test of the changes, it grew the metal in 19 of the 24 that did (RPBE in 4, and rev-vdW-DF2 in 2 if every adsorbate crowds every other), and wrongly in 3 of the 11 that didn't. It was off by 78 K (16%; +58 K) in 18 lowest reported temperatures of growth, against 47 K for guessing, and by 267 K (50%; +255 K) in 8 of decomposition, or 126 K (24%; +37 K) with graphite, against 86 K. Temperatures outside 50 to 650 °C count as those ends, and without graphite 9 of the 15 precursors didn't decompose below 650 °C. Most of the processes that grew the metal burn the ligands of Ru, Rh or Ir, and none confirms the model's growth from a chloride, or of a silicide or an aluminide. The model also missed our pass mark on published processes for Co, Cu, Ni, Pt, W and four nitrides, with no silicide or aluminide among them. They were listed beforehand, but the model was then changed after runs on closely related cycles, and a few weren't calculated. In rev-vdW-DF2 it grew the metal in 13 of 15 that did (7 if every adsorbate crowds every other, and 4 in RPBE), though two of those were only a Cu precursor's own decomposition. The count stayed at 13 until more of nitrogen's steps were added, which made it 14, but that came after these results had been seen, so the gain is no test. It grew the metal in just 2 of 12 more that had been set aside as poorer tests. It grew a conducting nitride in 2 of 10 that did, and only from 450 °C. Of 28 that gave an oxide, another nitride or nothing, it wrongly grew the conductor in 11 (4 with that crowding), and nothing in 14. With O₂ or O₃ as the only co-reactant, all 12 processes of Co, Cu, Ni and W really gave oxides, but it gave the metal in 7. It was off by a mean 122 K (23% of the absolute temperature; +89 K with its sign) in 11 lowest reported temperatures of growth, most of all on the nitrides, against 79 K for guessing their median. In 11 temperatures of decomposition, many only bounds and none on Cu or Ni, it was off by 264 K (51%; +264 K), or 135 K (26%; +84 K) with graphite, against 66 K. Those figures count as 650 °C the 2 that didn't grow below that, and the 7 that didn't decompose (1 with graphite)."], "members": [{"member": "CoSi(100)", "note": "No temperature can be given in r²SCAN+rVV10 and RPBE. Any metal from the precursor by itself grows at this compound face's rates, though it would soon cover the face, so such growth may be false. As the precursor lands, a ligand already lets go of much of its hold on the metal, so its binding includes that, and its first barriers aren't those of the whole molecule. Whether a search finds such a form is partly chance, and can make similar precursors' binding differ by over 2 eV. The precursor's carbon has no sink in the model's main runs, so any that stays shuts the face, and limits the growth by assumption. A lack of deposition by the precursor alone, or a window's upper end, is therefore no sign that it's stable. In the other limit, if its carbon can also become graphite with no barrier, which may be too easy, the precursor alone first goes on depositing at 525 °C in rev-vdW-DF2. Only bare C atoms and chains become graphite, so any other fragments can jam the face, and delay that by over 100 K.", "optB88-vdW": 823.0}, {"member": "CoSi₂(110)", "note": "No temperature can be given in r²SCAN+rVV10 and RPBE. Any metal from the precursor by itself grows at this compound face's rates, though it would soon cover the face, so such growth may be false. The precursor's carbon has no sink in the model's main runs, so any that stays shuts the face, and limits the growth by assumption. A lack of deposition by the precursor alone, or a window's upper end, is therefore no sign that it's stable. In the other limit, if its carbon can also become graphite with no barrier, which may be too easy, the precursor alone first goes on depositing at 400 °C in rev-vdW-DF2. Only bare C atoms and chains become graphite, so any other fragments can jam the face, and delay that by over 100 K.", "rev-vdW-DF2": 673.0}, {"member": "CoSi₂(111)", "note": "No temperature can be given in rev-vdW-DF2, optB88-vdW and RPBE. With shared crowding, 773 K. Any metal from the precursor by itself grows at this compound face's rates, though it would soon cover the face, so such growth may be false. As the precursor lands, a ligand already lets go of much of its hold on the metal, so its binding includes that, and its first barriers aren't those of the whole molecule. Whether a search finds such a form is partly chance, and can make similar precursors' binding differ by over 2 eV. The precursor's carbon has no sink in the model's main runs, so any that stays shuts the face, and limits the growth by assumption. A lack of deposition by the precursor alone, or a window's upper end, is therefore no sign that it's stable. In the other limit, if its carbon can also become graphite with no barrier, which may be too easy, the precursor alone first goes on depositing at 450 °C in rev-vdW-DF2. Only bare C atoms and chains become graphite, so any other fragments can jam the face, and delay that by over 100 K. Near or below the simulated amounts of Cl*, DFT's layers rebuild the face or react, so their saturation is unsure, and a real face may go on reacting.", "r²SCAN+rVV10": 748.0}]}, {"quantity": "the lowest temperature at which one dose of the precursor by itself leaves a C atom a nm² in broken ligands, in K", "methods_and_checks": ["Our own mean-field simulations of thermal ALD on one face of the film, every 25 °C from 50 to 650 °C, with rate constants from plane-wave DFT: rev-vdW-DF2's structures and vibrations, and each functional's single points. Doses are 10 Pa of the precursor for 2 s and 100 Pa of each co-reactant for 10 s. optB88-vdW is close kin to rev-vdW-DF2, and RPBE has no dispersion, which can give a molecule a false barrier to landing. The model has only the film's own surface and buries free carbon only where a quantity says so, so it can miss the decomposition that ends a real window. It assumes that by-products never return, so that an uphill cycle can run, that a dose of Si or B limits itself, and that just one layer of a compound film can react in a cycle, and mixes freely. It also assumes that H and a co-reactant's own species don't crowd the precursor's, though in DFT's layers they do. Many windows rest on that, so a note gives rev-vdW-DF2's value with shared crowding where it differs. Each cycle has its own list of steps, whose choice can change a carbon-bearing precursor's growth hundreds of times, and decide whether there is any. A full layer can jam, since a step's products need their whole size in it, which can give a false lack of growth. Growth counts as the film's where it's near its composition, the precursor doesn't go on depositing with its residues, and no one foreign solid stays favoured, with over one atom a nm² of its foreign elements on the face, through all the doses (in unlimited growth, the precursor's) of the last cycle, or of most of the last ones where they swing. One usually is after some dose, so a real film may be impure. Growth doesn't count as self-limited where a longer dose of the precursor, or of a co-reactant with Al or Zn, was found to raise the deposit steeply, to several layers. All four functionals put every checked deposition from a halide, a carbonyl or RuO4 too far uphill, by about half of its enthalpy's mean size, so a lack of growth, or etching, may be false even where they agree. This model missed our pass mark against published processes (70% of each outcome right, and temperatures within 50 K, better than guessing their median and 75% in order). So did an earlier version, whose cases guided its changes. It ran at its own doses, on flat faces, and is fitted to no case, but wasn't built blind to any. Growth counted, self-limited or not, at any temperature that the paper tried, unless one foreign solid stayed favoured. The figures are rev-vdW-DF2's. Its new cases are too few for a pass. Of 6 processes that grew the metal, it grew it in 3, but all of those are just old cases with one more dose. In 6 that grew an oxide or a nitride, it grew no metal, but nothing else either. For 7 precursors, its temperatures of decomposition were a mean 219 K from the published ones (42% of the absolute temperature; +162 K with its sign), or 120 K (23%; +40 K) if their carbon can become graphite, against 85 K for guessing their median. Many of the published ones are only upper bounds, and one is disputed. On the old cases, which are no test of the changes, it grew the metal in 19 of the 24 that did (RPBE in 4, and rev-vdW-DF2 in 2 if every adsorbate crowds every other), and wrongly in 3 of the 11 that didn't. It was off by 78 K (16%; +58 K) in 18 lowest reported temperatures of growth, against 47 K for guessing, and by 267 K (50%; +255 K) in 8 of decomposition, or 126 K (24%; +37 K) with graphite, against 86 K. Temperatures outside 50 to 650 °C count as those ends, and without graphite 9 of the 15 precursors didn't decompose below 650 °C. Most of the processes that grew the metal burn the ligands of Ru, Rh or Ir, and none confirms the model's growth from a chloride, or of a silicide or an aluminide. The model also missed our pass mark on published processes for Co, Cu, Ni, Pt, W and four nitrides, with no silicide or aluminide among them. They were listed beforehand, but the model was then changed after runs on closely related cycles, and a few weren't calculated. In rev-vdW-DF2 it grew the metal in 13 of 15 that did (7 if every adsorbate crowds every other, and 4 in RPBE), though two of those were only a Cu precursor's own decomposition. The count stayed at 13 until more of nitrogen's steps were added, which made it 14, but that came after these results had been seen, so the gain is no test. It grew the metal in just 2 of 12 more that had been set aside as poorer tests. It grew a conducting nitride in 2 of 10 that did, and only from 450 °C. Of 28 that gave an oxide, another nitride or nothing, it wrongly grew the conductor in 11 (4 with that crowding), and nothing in 14. With O₂ or O₃ as the only co-reactant, all 12 processes of Co, Cu, Ni and W really gave oxides, but it gave the metal in 7. It was off by a mean 122 K (23% of the absolute temperature; +89 K with its sign) in 11 lowest reported temperatures of growth, most of all on the nitrides, against 79 K for guessing their median. In 11 temperatures of decomposition, many only bounds and none on Cu or Ni, it was off by 264 K (51%; +264 K), or 135 K (26%; +84 K) with graphite, against 66 K. Those figures count as 650 °C the 2 that didn't grow below that, and the 7 that didn't decompose (1 with graphite)."], "members": [{"member": "CoSi(100)", "note": "None up to 923 K in RPBE. Any metal from the precursor by itself grows at this compound face's rates, though it would soon cover the face, so such growth may be false. As the precursor lands, a ligand already lets go of much of its hold on the metal, so its binding includes that, and its first barriers aren't those of the whole molecule. Whether a search finds such a form is partly chance, and can make similar precursors' binding differ by over 2 eV. The precursor's carbon has no sink in the model's main runs, so any that stays shuts the face, and limits the growth by assumption. A lack of deposition by the precursor alone, or a window's upper end, is therefore no sign that it's stable. In the other limit, if its carbon can also become graphite with no barrier, which may be too easy, the precursor alone first goes on depositing at 525 °C in rev-vdW-DF2. Only bare C atoms and chains become graphite, so any other fragments can jam the face, and delay that by over 100 K.", "rev-vdW-DF2": 423.0, "optB88-vdW": 473.0}, {"member": "CoSi₂(110)", "note": "None up to 923 K in RPBE. Perhaps lower in rev-vdW-DF2 and r²SCAN+rVV10. Any metal from the precursor by itself grows at this compound face's rates, though it would soon cover the face, so such growth may be false. The precursor's carbon has no sink in the model's main runs, so any that stays shuts the face, and limits the growth by assumption. A lack of deposition by the precursor alone, or a window's upper end, is therefore no sign that it's stable. In the other limit, if its carbon can also become graphite with no barrier, which may be too easy, the precursor alone first goes on depositing at 400 °C in rev-vdW-DF2. Only bare C atoms and chains become graphite, so any other fragments can jam the face, and delay that by over 100 K."}, {"member": "CoSi₂(111)", "note": "None up to 923 K in r²SCAN+rVV10 and RPBE. With shared crowding, 773 K. Any metal from the precursor by itself grows at this compound face's rates, though it would soon cover the face, so such growth may be false. As the precursor lands, a ligand already lets go of much of its hold on the metal, so its binding includes that, and its first barriers aren't those of the whole molecule. Whether a search finds such a form is partly chance, and can make similar precursors' binding differ by over 2 eV. The precursor's carbon has no sink in the model's main runs, so any that stays shuts the face, and limits the growth by assumption. A lack of deposition by the precursor alone, or a window's upper end, is therefore no sign that it's stable. In the other limit, if its carbon can also become graphite with no barrier, which may be too easy, the precursor alone first goes on depositing at 450 °C in rev-vdW-DF2. Only bare C atoms and chains become graphite, so any other fragments can jam the face, and delay that by over 100 K. Near or below the simulated amounts of Cl*, DFT's layers rebuild the face or react, so their saturation is unsure, and a real face may go on reacting.", "rev-vdW-DF2": 748.0, "optB88-vdW": 823.0}]}, {"quantity": "the lowest temperature at which the precursor by itself goes on depositing if its carbon can also become graphite with no barrier, in K", "methods_and_checks": ["Our own mean-field simulations of thermal ALD on one face of the film, every 25 °C from 50 to 650 °C, with rate constants from plane-wave DFT: rev-vdW-DF2's structures and vibrations, and each functional's single points. Doses are 10 Pa of the precursor for 2 s and 100 Pa of each co-reactant for 10 s. optB88-vdW is close kin to rev-vdW-DF2, and RPBE has no dispersion, which can give a molecule a false barrier to landing. The model has only the film's own surface and buries free carbon only where a quantity says so, so it can miss the decomposition that ends a real window. It assumes that by-products never return, so that an uphill cycle can run, that a dose of Si or B limits itself, and that just one layer of a compound film can react in a cycle, and mixes freely. It also assumes that H and a co-reactant's own species don't crowd the precursor's, though in DFT's layers they do. Many windows rest on that, so a note gives rev-vdW-DF2's value with shared crowding where it differs. Each cycle has its own list of steps, whose choice can change a carbon-bearing precursor's growth hundreds of times, and decide whether there is any. A full layer can jam, since a step's products need their whole size in it, which can give a false lack of growth. Growth counts as the film's where it's near its composition, the precursor doesn't go on depositing with its residues, and no one foreign solid stays favoured, with over one atom a nm² of its foreign elements on the face, through all the doses (in unlimited growth, the precursor's) of the last cycle, or of most of the last ones where they swing. One usually is after some dose, so a real film may be impure. Growth doesn't count as self-limited where a longer dose of the precursor, or of a co-reactant with Al or Zn, was found to raise the deposit steeply, to several layers. All four functionals put every checked deposition from a halide, a carbonyl or RuO4 too far uphill, by about half of its enthalpy's mean size, so a lack of growth, or etching, may be false even where they agree. This model missed our pass mark against published processes (70% of each outcome right, and temperatures within 50 K, better than guessing their median and 75% in order). So did an earlier version, whose cases guided its changes. It ran at its own doses, on flat faces, and is fitted to no case, but wasn't built blind to any. Growth counted, self-limited or not, at any temperature that the paper tried, unless one foreign solid stayed favoured. The figures are rev-vdW-DF2's. Its new cases are too few for a pass. Of 6 processes that grew the metal, it grew it in 3, but all of those are just old cases with one more dose. In 6 that grew an oxide or a nitride, it grew no metal, but nothing else either. For 7 precursors, its temperatures of decomposition were a mean 219 K from the published ones (42% of the absolute temperature; +162 K with its sign), or 120 K (23%; +40 K) if their carbon can become graphite, against 85 K for guessing their median. Many of the published ones are only upper bounds, and one is disputed. On the old cases, which are no test of the changes, it grew the metal in 19 of the 24 that did (RPBE in 4, and rev-vdW-DF2 in 2 if every adsorbate crowds every other), and wrongly in 3 of the 11 that didn't. It was off by 78 K (16%; +58 K) in 18 lowest reported temperatures of growth, against 47 K for guessing, and by 267 K (50%; +255 K) in 8 of decomposition, or 126 K (24%; +37 K) with graphite, against 86 K. Temperatures outside 50 to 650 °C count as those ends, and without graphite 9 of the 15 precursors didn't decompose below 650 °C. Most of the processes that grew the metal burn the ligands of Ru, Rh or Ir, and none confirms the model's growth from a chloride, or of a silicide or an aluminide. The model also missed our pass mark on published processes for Co, Cu, Ni, Pt, W and four nitrides, with no silicide or aluminide among them. They were listed beforehand, but the model was then changed after runs on closely related cycles, and a few weren't calculated. In rev-vdW-DF2 it grew the metal in 13 of 15 that did (7 if every adsorbate crowds every other, and 4 in RPBE), though two of those were only a Cu precursor's own decomposition. The count stayed at 13 until more of nitrogen's steps were added, which made it 14, but that came after these results had been seen, so the gain is no test. It grew the metal in just 2 of 12 more that had been set aside as poorer tests. It grew a conducting nitride in 2 of 10 that did, and only from 450 °C. Of 28 that gave an oxide, another nitride or nothing, it wrongly grew the conductor in 11 (4 with that crowding), and nothing in 14. With O₂ or O₃ as the only co-reactant, all 12 processes of Co, Cu, Ni and W really gave oxides, but it gave the metal in 7. It was off by a mean 122 K (23% of the absolute temperature; +89 K with its sign) in 11 lowest reported temperatures of growth, most of all on the nitrides, against 79 K for guessing their median. In 11 temperatures of decomposition, many only bounds and none on Cu or Ni, it was off by 264 K (51%; +264 K), or 135 K (26%; +84 K) with graphite, against 66 K. Those figures count as 650 °C the 2 that didn't grow below that, and the 7 that didn't decompose (1 with graphite)."], "members": [{"member": "CoSi(100)", "note": "Any metal from the precursor by itself grows at this compound face's rates, though it would soon cover the face, so such growth may be false. As the precursor lands, a ligand already lets go of much of its hold on the metal, so its binding includes that, and its first barriers aren't those of the whole molecule. Whether a search finds such a form is partly chance, and can make similar precursors' binding differ by over 2 eV. The precursor's carbon has no sink in the model's main runs, so any that stays shuts the face, and limits the growth by assumption. A lack of deposition by the precursor alone, or a window's upper end, is therefore no sign that it's stable. In the other limit, if its carbon can also become graphite with no barrier, which may be too easy, the precursor alone first goes on depositing at 525 °C in rev-vdW-DF2. Only bare C atoms and chains become graphite, so any other fragments can jam the face, and delay that by over 100 K.", "r²SCAN+rVV10": 773.0, "optB88-vdW": 823.0, "RPBE": 873.0}, {"member": "CoSi₂(110)", "note": "No temperature can be given in RPBE. With shared crowding, none. Any metal from the precursor by itself grows at this compound face's rates, though it would soon cover the face, so such growth may be false. The precursor's carbon has no sink in the model's main runs, so any that stays shuts the face, and limits the growth by assumption. A lack of deposition by the precursor alone, or a window's upper end, is therefore no sign that it's stable. In the other limit, if its carbon can also become graphite with no barrier, which may be too easy, the precursor alone first goes on depositing at 400 °C in rev-vdW-DF2. Only bare C atoms and chains become graphite, so any other fragments can jam the face, and delay that by over 100 K.", "rev-vdW-DF2": 673.0, "r²SCAN+rVV10": 773.0}, {"member": "CoSi₂(111)", "note": "Any metal from the precursor by itself grows at this compound face's rates, though it would soon cover the face, so such growth may be false. As the precursor lands, a ligand already lets go of much of its hold on the metal, so its binding includes that, and its first barriers aren't those of the whole molecule. Whether a search finds such a form is partly chance, and can make similar precursors' binding differ by over 2 eV. The precursor's carbon has no sink in the model's main runs, so any that stays shuts the face, and limits the growth by assumption. A lack of deposition by the precursor alone, or a window's upper end, is therefore no sign that it's stable. In the other limit, if its carbon can also become graphite with no barrier, which may be too easy, the precursor alone first goes on depositing at 450 °C in rev-vdW-DF2. Only bare C atoms and chains become graphite, so any other fragments can jam the face, and delay that by over 100 K. Near or below the simulated amounts of Cl*, DFT's layers rebuild the face or react, so their saturation is unsure, and a real face may go on reacting.", "rev-vdW-DF2": 723.0, "r²SCAN+rVV10": 748.0, "optB88-vdW": 773.0}]}, {"quantity": "the width of the film's window of self-limited growth up to 400 °C, in K (25 for each temperature in it)", "methods_and_checks": ["Our own mean-field simulations of thermal ALD on one face of the film, every 25 °C from 50 to 650 °C, with rate constants from plane-wave DFT: rev-vdW-DF2's structures and vibrations, and each functional's single points. Doses are 10 Pa of the precursor for 2 s and 100 Pa of each co-reactant for 10 s. optB88-vdW is close kin to rev-vdW-DF2, and RPBE has no dispersion, which can give a molecule a false barrier to landing. The model has only the film's own surface and buries free carbon only where a quantity says so, so it can miss the decomposition that ends a real window. It assumes that by-products never return, so that an uphill cycle can run, that a dose of Si or B limits itself, and that just one layer of a compound film can react in a cycle, and mixes freely. It also assumes that H and a co-reactant's own species don't crowd the precursor's, though in DFT's layers they do. Many windows rest on that, so a note gives rev-vdW-DF2's value with shared crowding where it differs. Each cycle has its own list of steps, whose choice can change a carbon-bearing precursor's growth hundreds of times, and decide whether there is any. A full layer can jam, since a step's products need their whole size in it, which can give a false lack of growth. Growth counts as the film's where it's near its composition, the precursor doesn't go on depositing with its residues, and no one foreign solid stays favoured, with over one atom a nm² of its foreign elements on the face, through all the doses (in unlimited growth, the precursor's) of the last cycle, or of most of the last ones where they swing. One usually is after some dose, so a real film may be impure. Growth doesn't count as self-limited where a longer dose of the precursor, or of a co-reactant with Al or Zn, was found to raise the deposit steeply, to several layers. All four functionals put every checked deposition from a halide, a carbonyl or RuO4 too far uphill, by about half of its enthalpy's mean size, so a lack of growth, or etching, may be false even where they agree. This model missed our pass mark against published processes (70% of each outcome right, and temperatures within 50 K, better than guessing their median and 75% in order). So did an earlier version, whose cases guided its changes. It ran at its own doses, on flat faces, and is fitted to no case, but wasn't built blind to any. Growth counted, self-limited or not, at any temperature that the paper tried, unless one foreign solid stayed favoured. The figures are rev-vdW-DF2's. Its new cases are too few for a pass. Of 6 processes that grew the metal, it grew it in 3, but all of those are just old cases with one more dose. In 6 that grew an oxide or a nitride, it grew no metal, but nothing else either. For 7 precursors, its temperatures of decomposition were a mean 219 K from the published ones (42% of the absolute temperature; +162 K with its sign), or 120 K (23%; +40 K) if their carbon can become graphite, against 85 K for guessing their median. Many of the published ones are only upper bounds, and one is disputed. On the old cases, which are no test of the changes, it grew the metal in 19 of the 24 that did (RPBE in 4, and rev-vdW-DF2 in 2 if every adsorbate crowds every other), and wrongly in 3 of the 11 that didn't. It was off by 78 K (16%; +58 K) in 18 lowest reported temperatures of growth, against 47 K for guessing, and by 267 K (50%; +255 K) in 8 of decomposition, or 126 K (24%; +37 K) with graphite, against 86 K. Temperatures outside 50 to 650 °C count as those ends, and without graphite 9 of the 15 precursors didn't decompose below 650 °C. Most of the processes that grew the metal burn the ligands of Ru, Rh or Ir, and none confirms the model's growth from a chloride, or of a silicide or an aluminide. The model also missed our pass mark on published processes for Co, Cu, Ni, Pt, W and four nitrides, with no silicide or aluminide among them. They were listed beforehand, but the model was then changed after runs on closely related cycles, and a few weren't calculated. In rev-vdW-DF2 it grew the metal in 13 of 15 that did (7 if every adsorbate crowds every other, and 4 in RPBE), though two of those were only a Cu precursor's own decomposition. The count stayed at 13 until more of nitrogen's steps were added, which made it 14, but that came after these results had been seen, so the gain is no test. It grew the metal in just 2 of 12 more that had been set aside as poorer tests. It grew a conducting nitride in 2 of 10 that did, and only from 450 °C. Of 28 that gave an oxide, another nitride or nothing, it wrongly grew the conductor in 11 (4 with that crowding), and nothing in 14. With O₂ or O₃ as the only co-reactant, all 12 processes of Co, Cu, Ni and W really gave oxides, but it gave the metal in 7. It was off by a mean 122 K (23% of the absolute temperature; +89 K with its sign) in 11 lowest reported temperatures of growth, most of all on the nitrides, against 79 K for guessing their median. In 11 temperatures of decomposition, many only bounds and none on Cu or Ni, it was off by 264 K (51%; +264 K), or 135 K (26%; +84 K) with graphite, against 66 K. Those figures count as 650 °C the 2 that didn't grow below that, and the 7 that didn't decompose (1 with graphite)."], "members": [{"member": "CoSi(100)", "note": "With shared crowding, 0 K. At 350 °C rev-vdW-DF2 favours solid C after Co(tmeda)Cl2, by 1.08 eV an atom; and C after Si2Cl6, by 0.94 eV an atom. The model keeps such atoms on top, for another dose to remove, so a real film may be less pure, or that solid. At 250 to 275 °C in r²SCAN+rVV10 the deposit's ratio of Si to Co is over an eighth off 1, so some or all of it is another silicide or the metal, though it counts as CoSi. Any metal from the precursor by itself grows at this compound face's rates, though it would soon cover the face, so such growth may be false. As the precursor lands, a ligand already lets go of much of its hold on the metal, so its binding includes that, and its first barriers aren't those of the whole molecule. Whether a search finds such a form is partly chance, and can make similar precursors' binding differ by over 2 eV. The precursor's carbon has no sink in the model's main runs, so any that stays shuts the face, and limits the growth by assumption. A lack of deposition by the precursor alone, or a window's upper end, is therefore no sign that it's stable. In the other limit, if its carbon can also become graphite with no barrier, which may be too easy, the precursor alone first goes on depositing at 525 °C in rev-vdW-DF2. Only bare C atoms and chains become graphite, so any other fragments can jam the face, and delay that by over 100 K. In rev-vdW-DF2 at 325 to 400 °C a dose converts or removes nearly all of the main solid in the one layer within reach, so with a deeper reach it might go on.", "rev-vdW-DF2": 125.0, "RPBE": 0.0}, {"member": "CoSi₂(110)", "note": "Any metal from the precursor by itself grows at this compound face's rates, though it would soon cover the face, so such growth may be false. The precursor's carbon has no sink in the model's main runs, so any that stays shuts the face, and limits the growth by assumption. A lack of deposition by the precursor alone, or a window's upper end, is therefore no sign that it's stable. In the other limit, if its carbon can also become graphite with no barrier, which may be too easy, the precursor alone first goes on depositing at 400 °C in rev-vdW-DF2. Only bare C atoms and chains become graphite, so any other fragments can jam the face, and delay that by over 100 K.", "rev-vdW-DF2": 0.0, "r²SCAN+rVV10": 0.0, "optB88-vdW": 0.0, "RPBE": 0.0}, {"member": "CoSi₂(111)", "note": "Any metal from the precursor by itself grows at this compound face's rates, though it would soon cover the face, so such growth may be false. As the precursor lands, a ligand already lets go of much of its hold on the metal, so its binding includes that, and its first barriers aren't those of the whole molecule. Whether a search finds such a form is partly chance, and can make similar precursors' binding differ by over 2 eV. The precursor's carbon has no sink in the model's main runs, so any that stays shuts the face, and limits the growth by assumption. A lack of deposition by the precursor alone, or a window's upper end, is therefore no sign that it's stable. In the other limit, if its carbon can also become graphite with no barrier, which may be too easy, the precursor alone first goes on depositing at 450 °C in rev-vdW-DF2. Only bare C atoms and chains become graphite, so any other fragments can jam the face, and delay that by over 100 K. Near or below the simulated amounts of Cl*, DFT's layers rebuild the face or react, so their saturation is unsure, and a real face may go on reacting.", "rev-vdW-DF2": 0.0, "r²SCAN+rVV10": 0.0, "optB88-vdW": 0.0, "RPBE": 0.0}]}]}